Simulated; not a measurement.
{"formula": "ScIrSi3", "space_group": "I4mm", "property": "Bader charges", "method": {"name": "r²SCAN, with Bader's analysis of the density", "program": "our DFT code", "known_error": "In our tests on over 100 crystals, our DFT code's and VASP's mean charges of an element differed by 0.01 e in the median, and by about 0.3 e at most, in perchlorates, where our DFT code's match a calculation with all the electrons."}, "notes": ["Sites are numbered by element in the order of the structure's list, and are given only where an element's atoms differ by 0.05 e or more.", "A Bader charge is not an oxidation state: in a salt it's usually smaller, and in an alloy it also counts how the atoms share the space.", "Our own script averages the atoms' charges, and gives any maximum of the density on a bond between two like atoms of a non-metal or metalloid to those atoms.", "Electrons between the atoms, as in an electride, count as an atom's unless the density has a maximum there.", "The values leave out spin–orbit coupling."], "structure": {"cell": {"a": 4.063, "c": 9.804}, "sites": [["Sc", "2a", 0, 0, 0], ["Ir", "2a", 0, 0, 0.3411], ["Si", "2a", 0, 0, 0.5741], ["Si", "4b", 0, 0.5, 0.2242]], "relaxed_in": "r²SCAN", "starting_structure": "a guess, made by putting other elements into another crystal's structure, and relaxing or resizing it with learned potentials"}, "values": {"mean_charges_e": {"Sc": 1.64, "Ir": -3.01, "Si": 0.45}, "charges_of_unlike_sites_e": {"Si1": -0.14, "Si2": 0.75}, "mean_basin_volumes_Å3": {"Sc": 11.7, "Ir": 28.1, "Si": 13.7}}, "ground_state": {"method": "r²SCAN", "program": "our DFT code", "energy_above_hull_meV_per_atom": 108, "magnetic_order": "none"}, "run_times": {"this_property": ["Our DFT code, r²SCAN single point with Bader charges (5 atoms, 1,125 k-points): 29 s on 4 vCPUs (Intel Xeon)."]}}